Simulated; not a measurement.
{"material": "Im-3m Fe(110) on F-43m NbFeSb(110)", "family": "metals on semiconductors and insulators", "design": {"substrate": "NbFeSb", "film": "Fe", "fit": 1}, "method": "One abrupt interface between two stoichiometric slabs in vacuum, at 0 K, with the film strained to the substrate. Indices are on the axes of each space group's standard setting. Each crystal was relaxed beforehand in r²SCAN+rVV10 in VASP. The learned potential PET-MAD ranked its faces and endings, and with D3 chose the arrangement, and but for magnetic metals and some other magnets set the film's thinning and inner displacements and each slab's far face, which DFT holds as they are. r²SCAN+rVV10 in our DFT code (PAW, 480 eV, dipole correction) relaxed up to 6 Å on each side of the interface, and the same atoms of each slab alone, for up to three pairs of endings. The values are those of the pair with the highest work of separation less the cost of its two cuts, which is the potential's less what the bare slabs gain in DFT. NbFeSb, which isn't taken to be a magnet, has no spin as a bare slab in those relaxations. Where that lowers it, the joined cell is also started from the lowest slab's spins, in both directions. Each cell's lowest state counts, and those single points give the energies and the levels. Band edges are those of the unstrained bulk crystals in HSE06, plus any spin–orbit shift, lined up by the atoms' potentials in each slab's middle, and followed to the interface along any field there. The spin–orbit shifts of NbFeSb are from r²SCAN in VASP.", "check_against_measurements": {"summary": "The barriers were compared with published measurements on 249 pairs, whatever face was measured and with a pair's two barriers related by its measured gap, and were 0.45 eV off for electrons and 0.53 for holes (root mean square), with the largest misses on wide gaps. Their differences between two substrates under one metal beat predicting none, though for electrons only narrowly without the gaps of over 5 eV, but those between two metals on one substrate didn't: they were 0.44 eV off against 0.38, though 70% of those measured at 0.2 eV or more had the right sign. The works were compared with those of 62 pairs, mostly from liquid drops on ceramics or glass and then raised by 28% (the median by which the solid metals' calculated surface energies exceed their liquids' measured surface tensions), and were 0.76 J/m² too high on average, most of all on nitrides, SiC and diamond, and their differences were worse than predicting none (1.04 against 0.54 J/m²). The dipole is unchecked. Where two metals' barriers were calculated to differ by 0.65 eV or more, the measured difference was typically a third of that, so a ranking of metals is the calculation's, and may not hold in real contacts. The 25 electron barriers that were calculated at 0.6 eV or less, with 1.5 eV or more for holes, were 0.5 eV too low on average. About a fifth of the library was added after this comparison: most of its magnets, ordered alloys and semimetals, every crystal of over 24 atoms, and those with Pr, Nd or a noble gas. Eleven electron barriers with those metals, seven of them Cr's, were then 0.77 eV off, or 0.43 without Cr on BN, which was 2.2 eV too low. Three more were stopped unfinished.", "properties": {"electron barrier": {"bar": "missed, with an error in a change of substrate of 0.63 eV, against a bar of 0.40 and 1.31 for predicting no change", "least_change_taken_as_resolved": "0.65 eV"}, "hole barrier": {"bar": "missed, with an error in a change of substrate of 0.80 eV, against a bar of 0.40 and 1.71 for predicting no change", "least_change_taken_as_resolved": "0.8 eV"}}, "failed": {"a barrier's change between two metals on one substrate": "an error of 0.44 eV, against a bar of 0.40 and 0.38 for predicting no change", "work of separation": "an error in a change of 1.04 J/m², against a bar of 0.45 and 0.54 for predicting no change"}}, "known_limit": "Against measurements of liquid metals on crystals with a gap, this method's works of separation did worse than predicting no change. They are those of ideal, clean faces, and can be many times the measured ones, above all on diamond, SiC and nitrides. Our DFT code often warns that a k-mesh, which is shifted off Γ, lacks the crystal's symmetry. For 107 bulk crystals with that warning, the HSE06 gaps were within 0.1 eV of VASP's. Its effect on the slabs is untested.", "warnings": ["Nothing tests how far the two crystals would react in time, or whether this interface could be grown. Other faces, endings or oxygen contents can give very different values."], "caution": "Some of these results are doubtful; see the notes after them.", "substrate": {"formula": "NbFeSb", "space_group": "F-43m", "lattice_lengths_A": [5.91, 5.91, 5.91], "face": "(110)", "cells_in_the_ending": 1, "outer_planes_before_relaxing": "NbFeSb, NbFeSb at 2.1 Å", "on_the_relaxed_bare_face": "each element's outermost atom lies at a depth of 0.0 Å for Sb, 0.3 Å for Nb and 0.3 Å for Fe", "hse06_gap_eV": 1.26, "r2scan_rvv10_gap_without_spin_orbit_coupling_eV": 0.75, "spin_orbit_coupling_included": true, "bare_ionisation_energy_eV": 4.86, "bare_electron_affinity_eV": 3.6}, "film": {"formula": "Fe", "space_group": "Im-3m", "lattice_lengths_A": [2.855, 2.855, 2.855], "face": "(110)", "cells_in_the_ending": 1, "outer_planes_before_relaxing": "Fe, Fe at 2.0 Å", "note": "The lattice lengths are the unstrained crystal's, and the bare levels the strained film's.", "bare_work_function_eV": 4.7}, "fit": "4 cells of Fe(110) on 1 of NbFeSb(110), with [1-10] along [1-10], in 24.7 Å² and 57 atoms; the film is strained by +3.5% and +3.5% in the plane and −3.9% along its normal", "values": {"electron_barrier_eV": 0.51, "hole_barrier_eV": 0.74, "work_of_separation_J_per_m2": 4.26, "shortest_distance_across_A": 2.44, "interface_dipole_eV": 0.58}, "standard_errors": {}, "definitions": {"electron_barrier_eV": "The substrate's conduction edge less the Fermi level.", "hole_barrier_eV": "The Fermi level less the substrate's valence edge.", "work_of_separation_J_per_m2": "The energy to part the interface into two relaxed slabs, with the film still strained.", "shortest_distance_across_A": "The shortest distance between an atom of the substrate and one of the film.", "interface_dipole_eV": "How far joining raises the film's levels against the substrate's, from where a common vacuum level puts them."}, "search": ["the learned potential PET-MAD, with D3's dispersion, relaxed 32 placings, and has a work of separation of 5.13 J/m² for this one", "NbFeSb ends, before relaxing and in one cell of its face, in NbFeSb, NbFeSb at 2.1 Å", "the potential has no spin, and was given Cr in place of Fe", "in the search, ferromagnetic Fe kept its bulk's structure throughout"], "other_endings": [], "bonding": "shortest distance across 2.44 Å (Fe–Fe, the film's atom first); contacts within 1.17 times their covalent radii and 0.7 Å of both atoms' shortest: Fe–Fe 16.2 per nm² at 2.44–2.95 Å, Fe–Nb 16.2 per nm² at 2.58–2.94 Å, Fe–Sb 16.2 per nm² at 2.65–2.92 Å", "structure": {"cell_A": [[4.179, 0.0, 0.0], [0.0, 5.91, 0.0], [0.0, 0.0, 46.08]], "symbols": "Nb Fe Sb Nb Fe Sb Nb Fe Sb Nb Fe Sb Nb Fe Sb Nb Fe Sb Nb Fe Sb Nb Fe Sb Nb Fe Sb Nb Fe Sb Nb Fe Sb Fe Fe Fe Fe Fe Fe Fe Fe Fe Fe Fe Fe Fe Fe Fe Fe Fe Fe Fe Fe Fe Fe Fe Fe", "substrate_atoms": 33, "positions_from_the_learned_potential_A": [[4.18, 0.05, 6.88], [2.09, 1.48, 6.94], [4.18, 3.04, 6.59], [2.09, 2.96, 8.78], [0.0, 4.49, 8.85], [2.09, 0.0, 8.92], [0.0, 0.02, 10.98], [2.09, 1.49, 10.99], [4.18, 2.97, 10.92], [2.09, 2.96, 13.04], [0.0, 4.43, 13.04], [2.09, 5.91, 13.04], [0.0, 0.0, 15.13], [2.09, 1.48, 15.13], [0.0, 2.96, 15.13], [2.09, 2.96, 17.22], [0.0, 4.43, 17.22], [2.09, 0.0, 17.22], [0.0, 0.0, 19.31], [2.09, 1.48, 19.31], [0.0, 2.96, 19.31], [2.09, 2.96, 21.4], [0.0, 4.43, 21.4], [2.09, 0.0, 21.4], [0.0, 5.9, 23.5], [2.09, 1.48, 23.5], [4.18, 2.95, 23.47], [2.09, 2.96, 25.56], [4.18, 4.42, 25.52], [2.09, 0.02, 25.61], [4.18, 0.02, 27.66], [2.09, 1.47, 27.81], [4.18, 3.02, 27.62], [2.09, 1.5, 39.49], [2.09, 0.03, 37.55], [2.09, 1.5, 35.61], [2.09, 0.03, 33.67], [2.09, 1.5, 31.73], [2.09, 0.03, 29.79], [4.18, 2.98, 39.49], [4.18, 1.5, 37.55], [4.18, 2.98, 35.61], [4.18, 1.5, 33.67], [4.18, 2.98, 31.73], [4.18, 1.5, 29.79], [2.09, 4.46, 39.49], [2.09, 2.98, 37.55], [2.09, 4.46, 35.61], [2.09, 2.98, 33.67], [2.09, 4.46, 31.73], [2.09, 2.98, 29.79], [4.18, 0.03, 39.49], [4.18, 4.46, 37.55], [4.18, 0.03, 35.61], [4.18, 4.46, 33.67], [4.18, 0.03, 31.73], [4.18, 4.46, 29.79]], "relaxed_positions_A": [[4.18, 0.05, 6.88], [2.09, 1.48, 6.94], [4.18, 3.04, 6.59], [2.09, 2.96, 8.78], [0.0, 4.49, 8.85], [2.09, 0.0, 8.92], [0.0, 0.02, 10.98], [2.09, 1.49, 10.99], [4.18, 2.97, 10.92], [2.09, 2.96, 13.04], [0.0, 4.43, 13.04], [2.09, 5.91, 13.04], [0.0, 0.0, 15.13], [2.09, 1.48, 15.13], [0.0, 2.96, 15.13], [2.09, 2.96, 17.22], [0.0, 4.43, 17.22], [2.09, 0.0, 17.22], [0.0, 0.0, 19.31], [2.09, 1.48, 19.31], [0.0, 2.96, 19.31], [2.09, 2.96, 21.4], [0.0, 4.43, 21.4], [2.09, 0.0, 21.4], [-0.0, 5.9, 23.49], [2.09, 1.48, 23.5], [4.18, 2.94, 23.48], [2.09, 2.96, 25.57], [4.18, 4.42, 25.54], [2.09, 0.0, 25.59], [4.18, -0.02, 27.68], [2.09, 1.43, 27.77], [4.18, 3.0, 27.67], [2.09, 1.51, 39.52], [2.09, 0.03, 37.58], [2.09, 1.51, 35.64], [2.09, 0.03, 33.69], [2.09, 1.52, 31.73], [2.09, -0.0, 29.75], [4.18, 2.98, 39.52], [4.18, 1.51, 37.58], [4.18, 2.98, 35.64], [4.18, 1.5, 33.7], [4.18, 2.98, 31.75], [4.18, 1.51, 29.85], [2.09, 4.46, 39.52], [2.09, 2.98, 37.58], [2.09, 4.46, 35.64], [2.09, 2.98, 33.69], [2.09, 4.45, 31.74], [2.09, 3.01, 29.7], [4.18, 0.03, 39.52], [4.18, 4.46, 37.58], [4.18, 0.03, 35.64], [4.18, 4.47, 33.7], [4.18, 0.02, 31.76], [4.18, 4.5, 29.85]], "largest_force_eV_per_A": 0.04}, "spins_of_the_non_magnet": ["from parallel spins, NbFeSb's bare slab keeps up to 1.3 µB on Fe, by Hirshfeld's partition, and 0.2 µB in all, and lies 0.24 J/m² below its state with no spin", "from that slab's spins, the joined cell gains next to nothing"], "notes_on_the_results": {"warnings": ["The slab of NbFeSb carries a field, by which its levels are put 0.18 eV lower at the interface than in its middle. The values are less sure for that.", "Alone, the slab of NbFeSb has states deep in its gap, as a face that isn't fully reconstructed does. Its bare levels, the dipole and the work may therefore be far from a real surface's, and so may the line-up where the crystals hardly bond.", "The atoms weren't relaxed again with those spins, and only a few collinear starts were tried. r²SCAN often favours magnetism too much, and the real crystal may have none.", "These values can't be compared with those of a calculation that gives NbFeSb no spin.", "The comparison with measurements was made on an earlier build than these single points, and wasn't repeated on theirs."]}, "run_times": ["structure search with the learned potential PET-MAD and D3 (57 atoms): 73 s on 16 vCPUs (AMD EPYC).", "r²SCAN+rVV10 potentials and edges of a bulk crystal in our DFT code (3 atoms): 3 s on 16 vCPUs (AMD EPYC).", "HSE06 band edges of a bulk crystal in our DFT code (3 atoms): 11 s on 16 vCPUs (AMD EPYC).", "r²SCAN+rVV10 relaxation of a slab in our DFT code, 3 runs (24 to 57 atoms): 56 to 938 s each on 16 vCPUs (AMD EPYC).", "r²SCAN+rVV10 single point of a slab in our DFT code, 3 runs (24 to 57 atoms): 59 to 575 s each on 16 vCPUs (AMD EPYC).", "r²SCAN+rVV10 single point of a slab in our DFT code (33 atoms): 94 s on 8 vCPUs (AMD EPYC).", "r²SCAN+rVV10 single point of a slab, with spin, in our DFT code, 6 runs (33 to 57 atoms): 142 to 478 s each on 16 vCPUs (AMD EPYC).", "r²SCAN+rVV10 single point of a slab, with spin, in our DFT code (24 atoms): 184 s on 8 vCPUs (Intel Xeon).", "potentials and band edges of a bulk crystal in our DFT code, in r²SCAN+rVV10 (3 atoms): 3 s on 16 vCPUs (AMD EPYC).", "HSE06 band edges of NbFeSb, at listed points and over the zone, in our DFT code (3 atoms): 15 s on 16 vCPUs (AMD EPYC)."]}